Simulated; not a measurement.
{"formula": "YMg4Zn", "space_group": "Pmma", "property": "Bader charges", "method": {"name": "r²SCAN, with Bader's analysis of the density", "program": "our DFT code", "known_error": "In our tests on over 100 crystals, our DFT code's and VASP's mean charges of an element differed by 0.01 e in the median, and by about 0.3 e at most, in perchlorates, where our DFT code's match a calculation with all the electrons."}, "notes": ["Sites are numbered by element in the order of the structure's list, and are given only where an element's atoms differ by 0.05 e or more.", "A Bader charge is not an oxidation state: in a salt it's usually smaller, and in an alloy it also counts how the atoms share the space.", "Our own script averages the atoms' charges, and gives any maximum of the density on a bond between two like atoms of a non-metal or metalloid to those atoms.", "Electrons between the atoms, as in an electride, count as an atom's unless the density has a maximum there."], "caution": "The crystal's structure or ground state is in some doubt; see the notes after the results.", "structure": {"cell": {"a": 8.154, "b": 4.404, "c": 7.599}, "sites": [["Y", "2e", 0.25, 0, 0.3856], ["Mg", "2a", 0, 0, 0], ["Mg", "2f", 0.25, 0.5, 0.0508], ["Mg", "4j", 0.0594, 0.5, 0.6905], ["Zn", "2e", 0.25, 0, 0.7747]], "relaxed_in": "r²SCAN", "starting_structure": "a guess, made by putting other elements into a known structure and scaling its cell"}, "values": {"mean_charges_e": {"Y": 1.3, "Mg": 0.66, "Zn": -3.63}, "charges_of_unlike_sites_e": {"Mg1": 1.05, "Mg2": -0.09, "Mg3": 0.85}, "mean_basin_volumes_Å3": {"Y": 22.2, "Mg": 15.5, "Zn": 48.5}, "electrons_outside_the_atoms_per_formula_unit": 0.33}, "ground_state": {"method": "r²SCAN", "program": "our DFT code", "energy_above_hull_meV_per_atom": 50, "magnetic_order": "none"}, "notes_on_the_results": {"notes": ["The density has maxima away from the nuclei, whose 0.33 electrons per formula unit belong to no atom.", "The basins leave out 3% of the cell, where the density is under 0.001 electrons per bohr³ or belongs to no atom.", "The remaining notes are on the crystal's structure and ground state.", "Another structure of this formula, one built by analogy in space group Cmmm, lies 49 meV per atom below the crystal."]}, "run_times": {"this_property": ["Our DFT code, r²SCAN single point with Bader charges (12 atoms, 320 k-points): 22 s on 16 vCPUs (Intel Xeon)."]}}